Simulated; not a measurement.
{"series": "Thermal ALD from MoOCl4 and SiH2I2", "what_changes": "the film or its face", "about": "These values are gathered from the members' own records, and the series may have further members that aren't given here. A pair of members is compared in the methods that have both. The methods disagree on it if two put it in opposite orders, each by more than any stated margin, and it's otherwise too close to tell if one is within that margin. Signs are counted likewise. A percentage is null where the mean size is within the margin. Agreement between methods doesn't show that they're right.", "quantities": [{"quantity": "the lowest temperature at which the film grows, limited or not, in K", "methods_and_checks": ["Our own mean-field simulations of thermal ALD on one face of the film, every 25 °C from 50 to 650 °C, with rate constants from plane-wave DFT: rev-vdW-DF2's structures and vibrations, and each functional's single points. Doses are 10 Pa of the precursor for 2 s and 100 Pa of each co-reactant for 10 s. optB88-vdW is close kin to rev-vdW-DF2, and RPBE has no dispersion, which can give a molecule a false barrier to landing. The model has only the film's own surface and buries free carbon only where a quantity says so, so it can miss the decomposition that ends a real window. It assumes that by-products never return, so that an uphill cycle can run, that a dose of Si or B limits itself, and that just one layer of a compound film can react in a cycle, and mixes freely. It also assumes that H and a co-reactant's own species don't crowd the precursor's, though in DFT's layers they do. Many windows rest on that, so a note gives rev-vdW-DF2's value with shared crowding where it differs. Each cycle has its own list of steps, whose choice can change a carbon-bearing precursor's growth hundreds of times, and decide whether there is any. A full layer can jam, since a step's products need their whole size in it, which can give a false lack of growth. Growth can be very sensitive to those sizes: making one residue 7% smaller cut one cycle's a hundredfold, and giving fragments that differ only in H their own sizes, in place of one, moved some onsets by over 200 K, in several functionals alike. Growth counts as the film's where it's near its composition, the precursor doesn't go on depositing with its residues, and no one foreign solid stays favoured, with over one atom a nm² of its foreign elements on the face, through all the doses (in unlimited growth, the precursor's) of the last cycle, or of most of the last ones where they swing. One usually is after some dose, so a real film may be impure. Growth doesn't count as self-limited where a longer dose of the precursor, or of a co-reactant with Al or Zn, was found to raise the deposit steeply, to several layers. All four functionals put every checked deposition from a halide, a carbonyl or RuO4 too far uphill, by about half of its enthalpy's mean size, so a lack of growth, or etching, may be false even where they agree. This model missed our pass mark against published processes (70% of each outcome right, and temperatures within 50 K, better than guessing their median and 75% in order). So did an earlier version, whose cases guided its changes. It ran at its own doses, on flat faces, and is fitted to no case, but wasn't built blind to any. Growth counted, self-limited or not, at any temperature that the paper tried, unless one foreign solid stayed favoured. The figures are rev-vdW-DF2's. Its new cases are too few for a pass. Of 6 processes that grew the metal, it grew it in 3, but all of those are just old cases with one more dose. In 6 that grew an oxide or a nitride, it grew no metal, but nothing else either. For 7 precursors, its temperatures of decomposition were a mean 219 K from the published ones (42% of the absolute temperature; +162 K with its sign), or 120 K (23%; +40 K) if their carbon can become graphite, against 85 K for guessing their median. Many of the published ones are only upper bounds, and one is disputed. On the old cases, which are no test of the changes, it grew the metal in 19 of the 24 that did (RPBE in 4, and rev-vdW-DF2 in 2 if every adsorbate crowds every other), and wrongly in 3 of the 11 that didn't. It was off by 78 K (16%; +58 K) in 18 lowest reported temperatures of growth, against 47 K for guessing, and by 267 K (50%; +255 K) in 8 of decomposition, or 126 K (24%; +37 K) with graphite, against 86 K. Temperatures outside 50 to 650 °C count as those ends, and without graphite 9 of the 15 precursors didn't decompose below 650 °C. Most of the processes that grew the metal burn the ligands of Ru, Rh or Ir, and none confirms the model's growth from a chloride, or of a silicide or an aluminide. The model also missed our pass mark on published processes for Co, Cu, Ni, Pt, W and four nitrides, with no silicide or aluminide among them. They were listed beforehand, but the model was then changed after runs on closely related cycles, and a few weren't calculated. In rev-vdW-DF2 it grew the metal in 13 of 15 that did (7 if every adsorbate crowds every other, and 4 in RPBE), though two of those were only a Cu precursor's own decomposition. The count stayed at 13 until more of nitrogen's steps were added, which made it 14, but that came after these results had been seen, so the gain is no test. It grew the metal in just 2 of 12 more that had been set aside as poorer tests. It grew a conducting nitride in 2 of 10 that did, and only from 450 °C. Of 28 that gave an oxide, another nitride or nothing, it wrongly grew the conductor in 11 (4 with that crowding), and nothing in 14. With O₂ or O₃ as the only co-reactant, all 12 processes of Co, Cu, Ni and W really gave oxides, but it gave the metal in 7. It was off by a mean 122 K (23% of the absolute temperature; +89 K with its sign) in 11 lowest reported temperatures of growth, most of all on the nitrides, against 79 K for guessing their median. In 11 temperatures of decomposition, many only bounds and none on Cu or Ni, it was off by 264 K (51%; +264 K), or 135 K (26%; +84 K) with graphite, against 66 K. Those figures count as 650 °C the 2 that didn't grow below that, and the 7 that didn't decompose (1 with graphite)."], "members": [{"member": "Mo₃Si(110)", "note": "None up to 923 K in rev-vdW-DF2, r²SCAN+rVV10, optB88-vdW and RPBE. MoCl4 or MoOCl3 or SiO leaves as fast as its vapour pressure in the model allows at 550 to 650 °C in rev-vdW-DF2; 50 and 550 to 650 °C in optB88-vdW; 425 to 500 °C in RPBE. That rate is an upper bound, and the pressure can be several powers of ten off, so any etching, onset or end of growth there is unsure. At 125 to 225 °C in RPBE the cycles don't settle, but swing, and their mean is given. Such swings need the model's uniform layer, and may not be real. Up to 400 °C the film is etched as MoOCl3 in only some functionals (100 to 400 °C in RPBE), so that may be their error. In rev-vdW-DF2 at 50 to 400 °C a dose converts or removes nearly all of the main solid in the one layer within reach, so with a deeper reach it might go on. Near or below the simulated amounts of O*, DFT's layers rebuild the face or react, so their saturation is unsure, and a real face may go on reacting."}, {"member": "Mo₅Si₃(110)", "note": "None up to 923 K in rev-vdW-DF2, r²SCAN+rVV10, optB88-vdW and RPBE. SiO leaves as fast as its vapour pressure in the model allows at 550 to 650 °C in rev-vdW-DF2; 550 to 650 °C in optB88-vdW; 425 to 475 °C in RPBE. That rate is an upper bound, and the pressure can be several powers of ten off, so any etching, onset or end of growth there is unsure. Up to 400 °C the film is etched as MoOCl3 in only some functionals (250 to 400 °C in RPBE), so that may be their error. Near or below the simulated amounts of O*, DFT's layers rebuild the face or react, so their saturation is unsure, and a real face may go on reacting."}, {"member": "hexagonal MoSi₂(10-11)", "note": "None up to 923 K in rev-vdW-DF2 and RPBE. SiO leaves as fast as its vapour pressure in the model allows at 550 to 650 °C in rev-vdW-DF2; 550 to 650 °C in optB88-vdW. That rate is an upper bound, and the pressure can be several powers of ten off, so any etching, onset or end of growth there is unsure. At 250 °C in r²SCAN+rVV10 the cycles don't settle, but swing, and their mean is given. Such swings need the model's uniform layer, and may not be real. Up to 400 °C the film is etched as MoOCl3 in only some functionals (275 and 325 to 375 °C in rev-vdW-DF2; 250 to 275 °C in optB88-vdW; 150 to 400 °C in RPBE), so that may be their error. Up to 400 °C the film is etched as MoCl4 in only some functionals (125 °C in RPBE), so that may be their error. In rev-vdW-DF2 at 275 to 400 °C a dose converts or removes nearly all of the main solid in the one layer within reach, so with a deeper reach it might go on. Near or below the simulated amounts of Cl*, I* and O*, DFT's layers rebuild the face or react, so their saturation is unsure, and a real face may go on reacting.", "r²SCAN+rVV10": 823.0, "optB88-vdW": 648.0}, {"member": "tetragonal MoSi₂(110)", "note": "None up to 923 K in RPBE. With shared crowding, 923 K. At 400 °C rev-vdW-DF2 favours solid MoO2 after MoOCl4, by 0.55 eV an atom; and SiO2 after SiH2I2, by 1.23 eV an atom. The model keeps such atoms on top, for another dose to remove, so a real film may be less pure, or that solid. MoOCl3 or SiO leaves as fast as its vapour pressure in the model allows at 550 to 650 °C in rev-vdW-DF2; 50 and 550 to 650 °C in optB88-vdW; 425 to 500 °C in RPBE. That rate is an upper bound, and the pressure can be several powers of ten off, so any etching, onset or end of growth there is unsure. Up to 400 °C the film is etched as MoOCl3 in only some functionals (300 to 400 °C in RPBE), so that may be their error. In rev-vdW-DF2 at 350 to 400 °C a dose converts or removes nearly all of the main solid in the one layer within reach, so with a deeper reach it might go on.", "rev-vdW-DF2": 648.0, "r²SCAN+rVV10": 823.0, "optB88-vdW": 648.0}, {"member": "tetragonal MoSi₂(112)", "note": "None up to 923 K in rev-vdW-DF2, r²SCAN+rVV10, optB88-vdW and RPBE. The cycles already deposit from 598 K in rev-vdW-DF2 (solid SiO2) and 873 K in optB88-vdW (solid SiO2), and only the favouring of that solid keeps this from counting. How much of it would form wasn't calculated. SiO leaves as fast as its vapour pressure in the model allows at 550 to 650 °C in rev-vdW-DF2; 550 to 650 °C in optB88-vdW. That rate is an upper bound, and the pressure can be several powers of ten off, so any etching, onset or end of growth there is unsure. Up to 400 °C the film is etched as MoOCl3 in only some functionals (175 to 400 °C in RPBE), so that may be their error. Near or below the simulated amounts of Cl* and O*, DFT's layers rebuild the face or react, so their saturation is unsure, and a real face may go on reacting."}], "agreement": {"margin": 25.0, "all methods": {"on_each_member's_sign": {"agree": 2, "disagree": 0}, "on_each_pair's_order": {"agree": 0, "disagree": 0, "too_close_to_tell": 1}}, "optB88-vdW against r²SCAN+rVV10": {"on_each_member's_sign": {"agree": 2, "disagree": 0}, "on_each_pair's_order": {"agree": 0, "disagree": 0, "too_close_to_tell": 1}, "mean_difference": -175.0, "mean_absolute_difference_as_percent_of_the_mean_size": 21.3, "mean_absolute_difference_in_changes_between_members_as_percent_of_their_mean_size": null}}}, {"quantity": "the width of the film's window of self-limited growth up to 400 °C, in K (25 for each temperature in it)", "methods_and_checks": ["Our own mean-field simulations of thermal ALD on one face of the film, every 25 °C from 50 to 650 °C, with rate constants from plane-wave DFT: rev-vdW-DF2's structures and vibrations, and each functional's single points. Doses are 10 Pa of the precursor for 2 s and 100 Pa of each co-reactant for 10 s. optB88-vdW is close kin to rev-vdW-DF2, and RPBE has no dispersion, which can give a molecule a false barrier to landing. The model has only the film's own surface and buries free carbon only where a quantity says so, so it can miss the decomposition that ends a real window. It assumes that by-products never return, so that an uphill cycle can run, that a dose of Si or B limits itself, and that just one layer of a compound film can react in a cycle, and mixes freely. It also assumes that H and a co-reactant's own species don't crowd the precursor's, though in DFT's layers they do. Many windows rest on that, so a note gives rev-vdW-DF2's value with shared crowding where it differs. Each cycle has its own list of steps, whose choice can change a carbon-bearing precursor's growth hundreds of times, and decide whether there is any. A full layer can jam, since a step's products need their whole size in it, which can give a false lack of growth. Growth can be very sensitive to those sizes: making one residue 7% smaller cut one cycle's a hundredfold, and giving fragments that differ only in H their own sizes, in place of one, moved some onsets by over 200 K, in several functionals alike. Growth counts as the film's where it's near its composition, the precursor doesn't go on depositing with its residues, and no one foreign solid stays favoured, with over one atom a nm² of its foreign elements on the face, through all the doses (in unlimited growth, the precursor's) of the last cycle, or of most of the last ones where they swing. One usually is after some dose, so a real film may be impure. Growth doesn't count as self-limited where a longer dose of the precursor, or of a co-reactant with Al or Zn, was found to raise the deposit steeply, to several layers. All four functionals put every checked deposition from a halide, a carbonyl or RuO4 too far uphill, by about half of its enthalpy's mean size, so a lack of growth, or etching, may be false even where they agree. This model missed our pass mark against published processes (70% of each outcome right, and temperatures within 50 K, better than guessing their median and 75% in order). So did an earlier version, whose cases guided its changes. It ran at its own doses, on flat faces, and is fitted to no case, but wasn't built blind to any. Growth counted, self-limited or not, at any temperature that the paper tried, unless one foreign solid stayed favoured. The figures are rev-vdW-DF2's. Its new cases are too few for a pass. Of 6 processes that grew the metal, it grew it in 3, but all of those are just old cases with one more dose. In 6 that grew an oxide or a nitride, it grew no metal, but nothing else either. For 7 precursors, its temperatures of decomposition were a mean 219 K from the published ones (42% of the absolute temperature; +162 K with its sign), or 120 K (23%; +40 K) if their carbon can become graphite, against 85 K for guessing their median. Many of the published ones are only upper bounds, and one is disputed. On the old cases, which are no test of the changes, it grew the metal in 19 of the 24 that did (RPBE in 4, and rev-vdW-DF2 in 2 if every adsorbate crowds every other), and wrongly in 3 of the 11 that didn't. It was off by 78 K (16%; +58 K) in 18 lowest reported temperatures of growth, against 47 K for guessing, and by 267 K (50%; +255 K) in 8 of decomposition, or 126 K (24%; +37 K) with graphite, against 86 K. Temperatures outside 50 to 650 °C count as those ends, and without graphite 9 of the 15 precursors didn't decompose below 650 °C. Most of the processes that grew the metal burn the ligands of Ru, Rh or Ir, and none confirms the model's growth from a chloride, or of a silicide or an aluminide. The model also missed our pass mark on published processes for Co, Cu, Ni, Pt, W and four nitrides, with no silicide or aluminide among them. They were listed beforehand, but the model was then changed after runs on closely related cycles, and a few weren't calculated. In rev-vdW-DF2 it grew the metal in 13 of 15 that did (7 if every adsorbate crowds every other, and 4 in RPBE), though two of those were only a Cu precursor's own decomposition. The count stayed at 13 until more of nitrogen's steps were added, which made it 14, but that came after these results had been seen, so the gain is no test. It grew the metal in just 2 of 12 more that had been set aside as poorer tests. It grew a conducting nitride in 2 of 10 that did, and only from 450 °C. Of 28 that gave an oxide, another nitride or nothing, it wrongly grew the conductor in 11 (4 with that crowding), and nothing in 14. With O₂ or O₃ as the only co-reactant, all 12 processes of Co, Cu, Ni and W really gave oxides, but it gave the metal in 7. It was off by a mean 122 K (23% of the absolute temperature; +89 K with its sign) in 11 lowest reported temperatures of growth, most of all on the nitrides, against 79 K for guessing their median. In 11 temperatures of decomposition, many only bounds and none on Cu or Ni, it was off by 264 K (51%; +264 K), or 135 K (26%; +84 K) with graphite, against 66 K. Those figures count as 650 °C the 2 that didn't grow below that, and the 7 that didn't decompose (1 with graphite)."], "members": [{"member": "Mo₃Si(110)", "note": "MoCl4 or MoOCl3 or SiO leaves as fast as its vapour pressure in the model allows at 550 to 650 °C in rev-vdW-DF2; 50 and 550 to 650 °C in optB88-vdW; 425 to 500 °C in RPBE. That rate is an upper bound, and the pressure can be several powers of ten off, so any etching, onset or end of growth there is unsure. At 125 to 225 °C in RPBE the cycles don't settle, but swing, and their mean is given. Such swings need the model's uniform layer, and may not be real. Up to 400 °C the film is etched as MoOCl3 in only some functionals (100 to 400 °C in RPBE), so that may be their error. In rev-vdW-DF2 at 50 to 400 °C a dose converts or removes nearly all of the main solid in the one layer within reach, so with a deeper reach it might go on. Near or below the simulated amounts of O*, DFT's layers rebuild the face or react, so their saturation is unsure, and a real face may go on reacting.", "rev-vdW-DF2": 0.0, "r²SCAN+rVV10": 0.0, "optB88-vdW": 0.0, "RPBE": 0.0}, {"member": "Mo₅Si₃(110)", "note": "SiO leaves as fast as its vapour pressure in the model allows at 550 to 650 °C in rev-vdW-DF2; 550 to 650 °C in optB88-vdW; 425 to 475 °C in RPBE. That rate is an upper bound, and the pressure can be several powers of ten off, so any etching, onset or end of growth there is unsure. Up to 400 °C the film is etched as MoOCl3 in only some functionals (250 to 400 °C in RPBE), so that may be their error. Near or below the simulated amounts of O*, DFT's layers rebuild the face or react, so their saturation is unsure, and a real face may go on reacting.", "rev-vdW-DF2": 0.0, "r²SCAN+rVV10": 0.0, "optB88-vdW": 0.0, "RPBE": 0.0}, {"member": "hexagonal MoSi₂(10-11)", "note": "SiO leaves as fast as its vapour pressure in the model allows at 550 to 650 °C in rev-vdW-DF2; 550 to 650 °C in optB88-vdW. That rate is an upper bound, and the pressure can be several powers of ten off, so any etching, onset or end of growth there is unsure. At 250 °C in r²SCAN+rVV10 the cycles don't settle, but swing, and their mean is given. Such swings need the model's uniform layer, and may not be real. Up to 400 °C the film is etched as MoOCl3 in only some functionals (275 and 325 to 375 °C in rev-vdW-DF2; 250 to 275 °C in optB88-vdW; 150 to 400 °C in RPBE), so that may be their error. Up to 400 °C the film is etched as MoCl4 in only some functionals (125 °C in RPBE), so that may be their error. In rev-vdW-DF2 at 275 to 400 °C a dose converts or removes nearly all of the main solid in the one layer within reach, so with a deeper reach it might go on. Near or below the simulated amounts of Cl*, I* and O*, DFT's layers rebuild the face or react, so their saturation is unsure, and a real face may go on reacting.", "rev-vdW-DF2": 0.0, "r²SCAN+rVV10": 0.0, "optB88-vdW": 50.0, "RPBE": 0.0}, {"member": "tetragonal MoSi₂(110)", "note": "With shared crowding, 0 K. At 400 °C rev-vdW-DF2 favours solid MoO2 after MoOCl4, by 0.55 eV an atom; and SiO2 after SiH2I2, by 1.23 eV an atom. The model keeps such atoms on top, for another dose to remove, so a real film may be less pure, or that solid. MoOCl3 or SiO leaves as fast as its vapour pressure in the model allows at 550 to 650 °C in rev-vdW-DF2; 50 and 550 to 650 °C in optB88-vdW; 425 to 500 °C in RPBE. That rate is an upper bound, and the pressure can be several powers of ten off, so any etching, onset or end of growth there is unsure. Up to 400 °C the film is etched as MoOCl3 in only some functionals (300 to 400 °C in RPBE), so that may be their error. In rev-vdW-DF2 at 350 to 400 °C a dose converts or removes nearly all of the main solid in the one layer within reach, so with a deeper reach it might go on.", "rev-vdW-DF2": 50.0, "r²SCAN+rVV10": 0.0, "optB88-vdW": 50.0, "RPBE": 0.0}, {"member": "tetragonal MoSi₂(112)", "note": "SiO leaves as fast as its vapour pressure in the model allows at 550 to 650 °C in rev-vdW-DF2; 550 to 650 °C in optB88-vdW. That rate is an upper bound, and the pressure can be several powers of ten off, so any etching, onset or end of growth there is unsure. Up to 400 °C the film is etched as MoOCl3 in only some functionals (175 to 400 °C in RPBE), so that may be their error. Near or below the simulated amounts of Cl* and O*, DFT's layers rebuild the face or react, so their saturation is unsure, and a real face may go on reacting.", "rev-vdW-DF2": 0.0, "r²SCAN+rVV10": 0.0, "optB88-vdW": 0.0, "RPBE": 0.0}], "agreement": {"margin": 25.0, "all methods but RPBE": {"on_each_member's_sign": {"agree": 0, "disagree": 0, "too_close_to_tell": 5}, "on_each_pair's_order": {"agree": 0, "disagree": 0, "too_close_to_tell": 10}}, "all methods": {"on_each_member's_sign": {"agree": 0, "disagree": 0, "too_close_to_tell": 5}, "on_each_pair's_order": {"agree": 0, "disagree": 0, "too_close_to_tell": 10}}, "r²SCAN+rVV10 against rev-vdW-DF2": {"on_each_member's_sign": {"agree": 0, "disagree": 0, "too_close_to_tell": 5}, "on_each_pair's_order": {"agree": 0, "disagree": 0, "too_close_to_tell": 10}, "mean_difference": -10.0, "mean_absolute_difference_as_percent_of_the_mean_size": null, "mean_absolute_difference_in_changes_between_members_as_percent_of_their_mean_size": null}, "optB88-vdW against rev-vdW-DF2": {"on_each_member's_sign": {"agree": 1, "disagree": 0, "too_close_to_tell": 4}, "on_each_pair's_order": {"agree": 3, "disagree": 0, "too_close_to_tell": 7}, "mean_difference": 10.0, "mean_absolute_difference_as_percent_of_the_mean_size": null, "mean_absolute_difference_in_changes_between_members_as_percent_of_their_mean_size": null}, "RPBE against rev-vdW-DF2": {"on_each_member's_sign": {"agree": 0, "disagree": 0, "too_close_to_tell": 5}, "on_each_pair's_order": {"agree": 0, "disagree": 0, "too_close_to_tell": 10}, "mean_difference": -10.0, "mean_absolute_difference_as_percent_of_the_mean_size": null, "mean_absolute_difference_in_changes_between_members_as_percent_of_their_mean_size": null}}}]}